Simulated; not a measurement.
{"property": "how strain changes a point defect's energies", "host": "zinc-blende GaAs", "formula": "GaAs", "defect": "Rh on a site of Ga", "symbol": "Rh_Ga", "method": "Plane-wave PAW DFT, in a supercell of 256 sites with one k-point away from Γ, Gaussian smearing of 0.01 eV and no symmetry, at 0 K and without vibrations, dispersion or spin–orbit coupling. Each charge starts from its own lowest site, structure and spin, which a search of many sites, rebonded shapes and random moves had found in r²SCAN and HSE06, without strain. Other low shapes or spins were tried again here, and any that came lower was taken. HSE06 relaxed the atoms to 0.005 eV/Å without strain, and to 0.01 at each strain of the series. DD-r²SCAN and r²SCAN each moved the atoms again, without strain. Each method has its own lattice and elastic constants, and its cutoff's middle is 390 eV in HSE06, 450 eV in DD-r²SCAN and 450 eV in r²SCAN. DD-r²SCAN is a dielectric-dependent global hybrid on r²SCAN, whose 8.6% of exact exchange is the inverse of r²SCAN's optical permittivity. G₀W₀ gives only the slope of the host's gap, on r²SCAN's orbitals and lattice and among 6×6×6 k-points, and warned that its gap or screening isn't converged. Each relaxed cell was searched for lower electronic states, with an open shell's net spin held. A strained one starts from the unstrained structure and magnetic order, so another form may come lower under strain. Dipoles come from the stress less the perfect supercell's, averaged over the defect's own symmetry. Charged formation energies have Kumagai and Oba's correction, with r²SCAN's static permittivity and its slope in the strain. Their dipoles take the band edge's own slope, in place of the program's estimated offset.", "known_error": "Against measurements, and as a share of their mean size, HSE06 missed the volumes of 12 dopants in Si, Ge, GaAs and diamond by 20% on average, the pressure shifts of 16 levels in Si, Ge, GaAs and InP by 19%, and the traceless dipoles of 6 defects in Si and diamond by 26%, with every clear sign right. Most of those levels' shifts are largely the band's own. No other host was checked, and so no oxide or nitride.", "definitions": "Strain and stress are positive in tension. The conventional cell's a lies along x and its b in the plane of x and y, and tensors are listed as xx, yy, zz, yz, xz and xy. The elastic dipole is minus the formation energy's slope in the strain, with the atoms' chemical potentials fixed. The relaxation volume is that energy's slope in the pressure, where 1 Å³ is 6.24 meV/GPa. It's the crystal's change of volume at a fixed number of sites. An atom's listed neighbours are only its nearest, and may leave out bonds that are over about a tenth longer. A charged defect's values depend on where its electrons go, and have the Fermi level tied to the valence band's top unless they name the conduction band. Where a strain splits either edge, dipoles and slopes take its mean, while the series takes the highest valence state and the lowest conduction one. Under biaxial strain the crystal is a film on the named plane with a free face, and under uniaxial stress a bar along the named direction with free sides, both by linear elasticity. Slopes are for the printed orientation under each equivalent plane or direction. The series takes at each sign the one that lowers the energy most, as if the defect could turn. Each charge is oriented and turned by itself, so the difference of two charges' printed slopes needn't be a level's.", "notes": ["At the charge 0: Another spin lay close in the search, so the spin is uncertain.", "By the search it can also take the charge +2, at which it wasn't strained."], "host_crystal": {"space_group": "F-43m", "a_b_c_Å": {"HSE06": [5.684, 5.684, 5.684], "DD-r²SCAN": [5.658, 5.658, 5.658], "r²SCAN": [5.668, 5.668, 5.668]}, "volume_per_atom_Å3": {"HSE06": 22.95, "DD-r²SCAN": 22.64, "r²SCAN": 22.76}, "bulk_modulus_GPa": {"HSE06": 72, "DD-r²SCAN": 75, "r²SCAN": 72}, "elastic_constants_in_HSE06_GPa": {"C11": 117, "C12": 50, "C44": 60}, "band_gap_eV": {"HSE06": 1.28, "DD-r²SCAN": 1.4, "r²SCAN": 0.96}, "gap_under_pressure_meV_per_GPa": {"HSE06": 117.0, "DD-r²SCAN": 113.9, "r²SCAN": 110.7, "G₀W₀": 123.9}, "dipole_to_add_per_unit_charge_for_the_conduction_band_in_HSE06_eV": [8.4, 8.4, 8.4, 0.0, 0.0, 0.0]}, "states": [{"charge": 1, "net_spin_μB": 1, "structure_in_HSE06": {"point_group_within_0.04_Å": "mm2", "in_words": "One Rh has 4 As at 2.38 to 2.39 Å, and lies on a site of Ga, which in the perfect crystal has 4 neighbours at a mean 2.46 Å. The largest moments, in μB, are 0.40 on Rh, 0.12 on As and 0.12 on As.", "nearest_atoms_Å": ["Rh 0.00 0.00 0.00", "As 1.34 1.44 -1.34", "As 1.45 -1.23 1.45", "As -1.34 1.44 1.34", "As -1.45 -1.24 -1.45"]}, "Bader_charges_and_volumes_in_HSE06": "Rh -0.14 e and 22.2 Å³; the perfect host's As -0.82 e and 29.4 Å³; the perfect host's Ga +0.82 e and 16.5 Å³", "elastic_dipole_eV": {"HSE06": [-0.4, -3.2, -0.4, 0.0, 3.5, 0.0], "DD-r²SCAN": [-0.2, -2.9, -0.2, 0.0, 3.5, 0.0], "r²SCAN": [-0.1, -2.7, -0.1, 0.0, 3.4, 0.0]}, "relaxation_volume_Å3": {"HSE06": -2.9, "DD-r²SCAN": -2.3, "r²SCAN": -2.1}, "relaxation_volume_with_the_Fermi_level_at_the_conduction_band_Å3": {"HSE06": 15.8, "DD-r²SCAN": 15.9, "r²SCAN": 15.6}, "slopes_of_the_formation_energy": {"meV_per_%_of_biaxial_strain": {"(0 0 1), (1 0 0)": {"HSE06": 32, "DD-r²SCAN": 30, "r²SCAN": 28}, "(0 1 0)": {"HSE06": -19, "DD-r²SCAN": -22, "r²SCAN": -22}}, "meV_per_%_of_strain_under_uniaxial_stress": {"[1 1 0], [1 -1 0], [0 1 1], [0 1 -1]": {"HSE06": 16, "DD-r²SCAN": 15, "r²SCAN": 14}, "[1 0 -1]": {"HSE06": 26, "DD-r²SCAN": 25, "r²SCAN": 24}, "[1 0 1]": {"HSE06": -45, "DD-r²SCAN": -46, "r²SCAN": -45}}}}, {"charge": 0, "net_spin_μB": 2, "structure_in_HSE06": {"point_group_within_0.04_Å": "-42m", "in_words": "One Rh has 4 As at 2.41 Å, and lies on a site of Ga, which in the perfect crystal has 4 neighbours at a mean 2.46 Å. The largest moments, in μB, are 0.95 on Rh, 0.12 on As, 0.12 on As and 0.12 on As.", "nearest_atoms_Å": ["Rh 0.00 0.00 0.00", "As -1.42 -1.32 -1.42", "As 1.43 1.32 -1.42", "As 1.43 -1.31 1.43", "As -1.42 1.32 1.43"]}, "Bader_charges_and_volumes_in_HSE06": "Rh -0.08 e and 22.3 Å³", "elastic_dipole_eV": {"HSE06": [0.5, -5.0, 0.5, 0.0, 0.0, 0.0], "DD-r²SCAN": [0.7, -4.7, 0.7, 0.0, 0.0, 0.0], "r²SCAN": [0.7, -4.5, 0.7, 0.0, 0.0, 0.0]}, "relaxation_volume_Å3": {"HSE06": -3.0, "DD-r²SCAN": -2.3, "r²SCAN": -2.3}, "slopes_of_the_formation_energy": {"meV_per_%_of_biaxial_strain": {"(0 0 1), (1 0 0)": {"HSE06": 49, "DD-r²SCAN": 46, "r²SCAN": 44}, "(0 1 0)": {"HSE06": -52, "DD-r²SCAN": -55, "r²SCAN": -52}}, "meV_per_%_of_strain_under_uniaxial_stress": {"[1 1 0], [1 -1 0], [0 1 1], [0 1 -1]": {"HSE06": 24, "DD-r²SCAN": 23, "r²SCAN": 22}, "[1 0 -1], [1 0 1]": {"HSE06": -26, "DD-r²SCAN": -27, "r²SCAN": -26}}}}, {"charge": -1, "net_spin_μB": 3, "structure_in_HSE06": {"point_group_within_0.04_Å": "-43m", "in_words": "One Rh has 4 As at 2.43 Å, and lies on a site of Ga, which in the perfect crystal has 4 neighbours at a mean 2.46 Å. The largest moments, in μB, are 1.53 on Rh, 0.17 on As, 0.17 on As and 0.17 on As.", "nearest_atoms_Å": ["Rh 0.00 0.00 0.00", "As -1.40 -1.40 -1.40", "As 1.40 1.40 -1.40", "As 1.40 -1.40 1.40", "As -1.40 1.40 1.40"]}, "Bader_charges_and_volumes_in_HSE06": "Rh -0.02 e and 22.6 Å³", "elastic_dipole_eV": {"HSE06": [-0.4, -0.4, -0.4, 0.0, 0.0, 0.0], "DD-r²SCAN": [-0.2, -0.2, -0.2, 0.0, 0.0, 0.0], "r²SCAN": [-0.3, -0.3, -0.3, 0.0, 0.0, 0.0]}, "relaxation_volume_Å3": {"HSE06": -0.8, "DD-r²SCAN": -0.3, "r²SCAN": -0.7}, "relaxation_volume_with_the_Fermi_level_at_the_conduction_band_Å3": {"HSE06": -19.6, "DD-r²SCAN": -18.6, "r²SCAN": -18.4}, "slopes_of_the_formation_energy": {"meV_per_%_of_biaxial_strain": {"(0 0 1), (0 1 0), (1 0 0)": {"HSE06": 4, "DD-r²SCAN": 2, "r²SCAN": 3}}, "meV_per_%_of_strain_under_uniaxial_stress": {"[1 1 0], [1 -1 0], [1 0 -1], [0 1 1], [0 1 -1], [1 0 1]": {"HSE06": 2, "DD-r²SCAN": 1, "r²SCAN": 2}}}}], "levels": [{"transition": "(+1/0)", "above_the_valence_band_eV": {"HSE06": 0.36, "DD-r²SCAN": 0.39, "r²SCAN": 0.29}, "growth_of_its_distance_from_the_valence_band_meV_per_GPa": {"HSE06": 0, "DD-r²SCAN": 0, "r²SCAN": -1}, "growth_of_its_distance_from_the_conduction_band_meV_per_GPa": {"HSE06": 117, "DD-r²SCAN": 114, "r²SCAN": 112}}, {"transition": "(0/-1)", "above_the_valence_band_eV": {"HSE06": 0.64, "DD-r²SCAN": 0.67, "r²SCAN": 0.56}, "growth_of_its_distance_from_the_valence_band_meV_per_GPa": {"HSE06": 14, "DD-r²SCAN": 12, "r²SCAN": 10}, "growth_of_its_distance_from_the_conduction_band_meV_per_GPa": {"HSE06": 103, "DD-r²SCAN": 102, "r²SCAN": 100}}], "agreement_of_the_methods": "Each of the defect's volumes and slopes has 3 methods. Of the 17 that aren't close to zero, they agree on every sign, and their range is a median 10% of the largest size. They agree on the order of the charges' volumes.", "series_in_HSE06": {"hydrostatic_pressure": {"volume_change_%": [-1.5, 0.0, 1.5], "pressure_GPa": [1.12, 0.0, -1.04], "band_gap_eV": [1.413, 1.285, 1.158], "charge_+1": {"change_in_formation_energy_meV": [-21, 0, 20], "the_same_at_the_conduction_band_meV": [107, 0, -106], "mean_distance_from_Rh_to_its_4_nearest_As_Å": [2.379, 2.387, 2.395]}, "charge_0": {"change_in_formation_energy_meV": [-20, 0, 20], "mean_distance_from_Rh_to_its_4_nearest_As_Å": [2.397, 2.407, 2.416]}, "charge_-1": {"change_in_formation_energy_meV": [-5, 0, 4], "mean_distance_from_Rh_to_its_4_nearest_As_Å": [2.418, 2.43, 2.442]}, "(+1/0)_above_the_valence_band_eV": [0.356, 0.356, 0.355], "(0/-1)_above_the_valence_band_eV": [0.658, 0.643, 0.628]}, "biaxial_strain_on_(0 0 1)_unless_another_is_named": {"strain_%": [-2.0, -1.0, 0.0, 1.0, 2.0], "stress_GPa": [-2.67, -1.29, 0.0, 1.2, 2.32], "volume_change_per_unit_strain": 1.15, "band_gap_eV": [1.392, 1.342, 1.285, 1.114, 0.947], "rise_of_the_valence_top_beyond_its_mean_slope_meV": [82, 39, 0, 72, 141], "what_spin–orbit_coupling_would_add_to_that_rise_meV": [1, 1, 0, -29, -48], "charge_+1": {"plane": ["(0 0 1)", "(0 0 1)", null, "(0 1 0)", "(0 1 0)"], "change_in_formation_energy_meV": [-79, -28, 0, 52, 96], "the_same_at_the_conduction_band_meV": [28, 29, 0, -119, -241], "mean_distance_from_Rh_to_its_4_nearest_As_Å": [2.374, 2.381, 2.387, 2.393, 2.399]}, "charge_0": {"plane": ["(0 0 1)", "(0 0 1)", null, "(0 1 0)", "(0 1 0)"], "change_in_formation_energy_meV": [-112, -52, 0, -51, -101], "mean_distance_from_Rh_to_its_4_nearest_As_Å": [2.392, 2.399, 2.407, 2.413, 2.421]}, "charge_-1": {"change_in_formation_energy_meV": [-98, -44, 0, -69, -137], "mean_distance_from_Rh_to_its_4_nearest_As_Å": [2.414, 2.422, 2.43, 2.438, 2.447]}, "(+1/0)_above_the_valence_band_eV": [0.323, 0.332, 0.356, 0.253, 0.158], "(0/-1)_above_the_valence_band_eV": [0.657, 0.651, 0.643, 0.625, 0.607]}, "uniaxial_stress_along_[1 1 0]_unless_another_is_named": {"strain_%": [-1.0, 0.0, 1.0], "stress_GPa": [-1.25, 0.0, 1.19], "volume_change_per_unit_strain": 0.56, "band_gap_eV": [1.27, 1.285, 1.2], "rise_of_the_valence_top_beyond_its_mean_slope_meV": [59, 0, 34], "what_spin–orbit_coupling_would_add_to_that_rise_meV": [-24, 0, -7], "charge_+1": {"direction": ["[1 0 -1]", null, "[1 0 1]"], "change_in_formation_energy_meV": [31, 0, -10], "the_same_at_the_conduction_band_meV": [17, 0, -95], "mean_distance_from_Rh_to_its_4_nearest_As_Å": [2.384, 2.387, 2.39]}, "charge_0": {"direction": ["[1 1 0]", null, "[1 0 -1]"], "change_in_formation_energy_meV": [-47, 0, -25], "mean_distance_from_Rh_to_its_4_nearest_As_Å": [2.403, 2.407, 2.41]}, "charge_-1": {"change_in_formation_energy_meV": [-62, 0, -33], "mean_distance_from_Rh_to_its_4_nearest_As_Å": [2.426, 2.43, 2.434]}, "(+1/0)_above_the_valence_band_eV": [0.278, 0.356, 0.34], "(0/-1)_above_the_valence_band_eV": [0.628, 0.643, 0.635]}}, "run_times": ["HSE06 relaxation and search for lower states of the perfect supercell, in the DFT code (256 atoms): 90 s on one H200.", "HSE06 relaxation and search for lower states, in the DFT code, 3 runs (256 atoms): 108 to 201 s each on one H100.", "HSE06 relaxations and searches for lower states under strain of the perfect supercell, in the DFT code, 6 runs (256 atoms): 164 to 315 s each on one H200.", "HSE06 relaxations and searches for lower states under strain, in the DFT code, 3 runs (256 atoms): 732 to 920 s each on one H100.", "r²SCAN relaxation and search for lower states of the perfect supercell, in the DFT code (256 atoms): 281 s on 32 vCPUs (AMD EPYC).", "r²SCAN relaxation, in the DFT code (256 atoms): 791 s on 32 vCPUs (AMD EPYC 9755).", "r²SCAN relaxation, in the DFT code (256 atoms): 522 s on 16 vCPUs (AMD EPYC 9755).", "HSE06 relaxation, in the DFT code, 2 runs (256 atoms): 34 to 88 s each on one H100.", "DD-r²SCAN relaxation and search for lower states of the perfect supercell, in the DFT code (256 atoms): 122 s on one H200.", "DD-r²SCAN relaxation and search for lower states, in the DFT code, 3 runs (256 atoms): 144 to 179 s each on one H100.", "r²SCAN relaxation and search for lower states, in the DFT code, 3 runs (256 atoms): 816 to 925 s each on 32 vCPUs (AMD EPYC 9755, Intel Xeon 6975P-C)."]}